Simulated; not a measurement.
{"series": "In clusters on β-Si₃N₄(10-10) with 4.5 NH₂ and 4.5 NH per nm²", "what_changes": "the number of atoms", "about": "These values are gathered from the members' own records, and the series may have further members that aren't given here. A pair of members is compared in the methods that have both. The methods disagree on it if two put it in opposite orders, each by more than any stated margin, and it's otherwise too close to tell if one is within that margin. Signs are counted likewise. A percentage is null where the mean size is within the margin. Agreement between methods doesn't show that they're right.", "quantities": [{"quantity": "heaped less flat, for the whole cluster (positive if flat is lower), in eV", "methods_and_checks": ["Slab DFT in our DFT code, on the lowest flat and heaped clusters that a search with learned potentials and DFT found. Each semilocal method relaxed those, and any hybrid's or VASP's values are single points. A positive binding is a gain. One that breaks or much stretches a bond of the slab counts as reacted, and is used only where no other was found, or where most clusters react. A cluster is heaped if an atom sits on top of others, or stands over 1.2 Å above one and clearly further from the slab, so an upright one counts. Any other is called flat, and can be tilted, puckered or even three-dimensional. Either may be a saddle. This method missed our own marks against measurements. In r²SCAN+rVV10, dimers' binding on metals had a median error of 47% (0.09 eV; always guessing the measured median gives 34%), too strong in 6 of 14, with the right sign in 10 of 11 changes over 0.1 eV. Lone atoms' binding, nearly all on metals, had a median error of 26% (0.53 eV; always guessing the measured median gives 15%), too strong in 21 of 26, with the right sign in 48 of 62 changes over 0.1 eV. Whether the flat cluster of six is the lower gave the observed wetting in 50 of 59 pairs, and wrongly said 'wets' in 9 and 'does not wet' in 0, while guessing that metals alone are wetted gets 50. No nitride, silica or passivated face was among these. The search can miss a form's lowest cluster, and the slab, its mesh or a sheet's cell can be too small. A search of twice the effort from another seed, on 25 random pairs whose surface mostly stays intact, ended over 0.1 eV lower for 8 of 129 structures and as much higher for 1 (by at most 1.2 eV, or 11% of that one's binding against free atoms). It found 6 forms that the first hadn't, and missed 3. With a denser mesh (and a metal one layer thicker) or a wider sheet, the binding per atom of 12 clusters of four against free atoms moved by at most 0.09 eV (2%). Heaped less flat moved by at most 0.11 eV (10% of its mean size), but for one case whose new search missed the lowest heap, by 2.0 eV."], "members": [{"member": "2 atoms", "note": "Its own record lists doubts.", "r²SCAN+rVV10": 0.29, "PBEsol": 0.22, "rev-vdW-DF2": 0.23, "HSE06+D3(BJ)": 0.35}, {"member": "3 atoms", "note": "Its flat form's atoms differ in height by 1.1 Å, so that form isn't a level layer. Its heaped form reaches 1.2 Å deeper than the flat one, into the surface or a hollow of it, and so isn't a mound on top. Its own record lists doubts.", "r²SCAN+rVV10": 0.19, "PBEsol": 0.14, "rev-vdW-DF2": 0.17}, {"member": "4 atoms", "note": "Its own record lists doubts.", "r²SCAN+rVV10": 0.62, "PBEsol": 0.52, "rev-vdW-DF2": 0.47, "HSE06+D3(BJ)": 0.67}, {"member": "5 atoms", "note": "Its flat form's atoms differ in height by 2.5 Å, so that form isn't a level layer. Its own record lists doubts.", "r²SCAN+rVV10": -0.43, "PBEsol": -0.38, "rev-vdW-DF2": -0.29}, {"member": "6 atoms", "note": "Its flat form's atoms differ in height by 1.6 Å, so that form isn't a level layer.", "r²SCAN+rVV10": -1.07, "PBEsol": -1.33, "rev-vdW-DF2": -1.03, "HSE06+D3(BJ)": -0.67}], "agreement": {"margin": 0.05, "all methods": {"on_each_member's_sign": {"agree": 5, "disagree": 0}, "on_each_pair's_order": {"agree": 10, "disagree": 0}}, "PBEsol against r²SCAN+rVV10": {"on_each_member's_sign": {"agree": 5, "disagree": 0}, "on_each_pair's_order": {"agree": 10, "disagree": 0}, "mean_difference": -0.086, "mean_absolute_difference_as_percent_of_the_mean_size": 20.4, "mean_absolute_difference_in_changes_between_members_as_percent_of_their_mean_size": 16.3}, "rev-vdW-DF2 against r²SCAN+rVV10": {"on_each_member's_sign": {"agree": 5, "disagree": 0}, "on_each_pair's_order": {"agree": 10, "disagree": 0}, "mean_difference": -0.01, "mean_absolute_difference_as_percent_of_the_mean_size": 15.8, "mean_absolute_difference_in_changes_between_members_as_percent_of_their_mean_size": 16.6}, "HSE06+D3(BJ) against r²SCAN+rVV10": {"on_each_member's_sign": {"agree": 3, "disagree": 0}, "on_each_pair's_order": {"agree": 3, "disagree": 0}, "mean_difference": 0.17, "mean_absolute_difference_as_percent_of_the_mean_size": 25.8, "mean_absolute_difference_in_changes_between_members_as_percent_of_their_mean_size": 20.7}}}, {"quantity": "binding of the last atom, against a lone adatom, in eV", "methods_and_checks": ["Slab DFT in our DFT code, on the lowest flat and heaped clusters that a search with learned potentials and DFT found. Each semilocal method relaxed those, and any hybrid's or VASP's values are single points. A positive binding is a gain. One that breaks or much stretches a bond of the slab counts as reacted, and is used only where no other was found, or where most clusters react. A cluster is heaped if an atom sits on top of others, or stands over 1.2 Å above one and clearly further from the slab, so an upright one counts. Any other is called flat, and can be tilted, puckered or even three-dimensional. Either may be a saddle. This method missed our own marks against measurements. In r²SCAN+rVV10, dimers' binding on metals had a median error of 47% (0.09 eV; always guessing the measured median gives 34%), too strong in 6 of 14, with the right sign in 10 of 11 changes over 0.1 eV. Lone atoms' binding, nearly all on metals, had a median error of 26% (0.53 eV; always guessing the measured median gives 15%), too strong in 21 of 26, with the right sign in 48 of 62 changes over 0.1 eV. Whether the flat cluster of six is the lower gave the observed wetting in 50 of 59 pairs, and wrongly said 'wets' in 9 and 'does not wet' in 0, while guessing that metals alone are wetted gets 50. No nitride, silica or passivated face was among these. The search can miss a form's lowest cluster, and the slab, its mesh or a sheet's cell can be too small. A search of twice the effort from another seed, on 25 random pairs whose surface mostly stays intact, ended over 0.1 eV lower for 8 of 129 structures and as much higher for 1 (by at most 1.2 eV, or 11% of that one's binding against free atoms). It found 6 forms that the first hadn't, and missed 3. With a denser mesh (and a metal one layer thicker) or a wider sheet, the binding per atom of 12 clusters of four against free atoms moved by at most 0.09 eV (2%). Heaped less flat moved by at most 0.11 eV (10% of its mean size), but for one case whose new search missed the lowest heap, by 2.0 eV."], "members": [{"member": "2 atoms", "note": "Its own record lists doubts.", "r²SCAN+rVV10": 0.81, "PBEsol": 0.84, "rev-vdW-DF2": 0.75, "HSE06+D3(BJ)": 0.6}, {"member": "3 atoms", "note": "Its flat form's atoms differ in height by 1.1 Å, so that form isn't a level layer. Its heaped form reaches 1.2 Å deeper than the flat one, into the surface or a hollow of it, and so isn't a mound on top. Its own record lists doubts.", "r²SCAN+rVV10": 1.22, "PBEsol": 1.48, "rev-vdW-DF2": 1.13}, {"member": "4 atoms", "note": "Its own record lists doubts.", "r²SCAN+rVV10": 1.6, "PBEsol": 1.79, "rev-vdW-DF2": 1.55}, {"member": "5 atoms", "note": "Its flat form's atoms differ in height by 2.5 Å, so that form isn't a level layer. Its own record lists doubts.", "r²SCAN+rVV10": 0.82, "PBEsol": 0.93, "rev-vdW-DF2": 0.76}, {"member": "6 atoms", "note": "Its flat form's atoms differ in height by 1.6 Å, so that form isn't a level layer.", "r²SCAN+rVV10": 1.5, "PBEsol": 1.9, "rev-vdW-DF2": 1.51}], "agreement": {"margin": 0.05, "all methods": {"on_each_member's_sign": {"agree": 5, "disagree": 0}, "on_each_pair's_order": {"agree": 8, "disagree": 1, "too_close_to_tell": 1}}, "PBEsol against r²SCAN+rVV10": {"on_each_member's_sign": {"agree": 5, "disagree": 0}, "on_each_pair's_order": {"agree": 8, "disagree": 1, "too_close_to_tell": 1}, "mean_difference": 0.198, "mean_absolute_difference_as_percent_of_the_mean_size": 16.6, "mean_absolute_difference_in_changes_between_members_as_percent_of_their_mean_size": 39.4}, "rev-vdW-DF2 against r²SCAN+rVV10": {"on_each_member's_sign": {"agree": 5, "disagree": 0}, "on_each_pair's_order": {"agree": 8, "disagree": 0, "too_close_to_tell": 2}, "mean_difference": -0.05, "mean_absolute_difference_as_percent_of_the_mean_size": 4.5, "mean_absolute_difference_in_changes_between_members_as_percent_of_their_mean_size": 9.3}}}]}